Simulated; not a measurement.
{"formula": "Ce2SiAt2", "space_group": "P-3m1", "property": "a calculation that gave no result", "of": {"calculation": "relaxation and ground state"}, "method": {"name": "r²SCAN+rVV10", "program": "dft"}, "structure": {"cell": {"a": 4.461, "c": 11.676}, "sites": [["Ce", "2d", "1/3", "2/3", 0.1426], ["Si", "1a", 0, 0, 0], ["At", "2d", "1/3", "2/3", 0.6796]], "relaxed_in": null, "starting_structure": "a guess, made by putting other elements into another crystal's structure, with its cell estimated from like compounds, by learned potentials and a fit to DFT's volumes"}, "notes_on_the_results": {"notes": ["The electrons settled in another state when the bands were calculated."]}, "run_times": {"relaxation_and_ground_state": ["The learned potential PET-MAD, first guess at the structure, which DFT may not use (5 atoms): 12 s on 4 vCPUs (AMD EPYC).", "r²SCAN+rVV10 single point, 7 runs (5 atoms): from 40 s (243 k-points, light settings) to 3.0 min (243 k-points, spin-polarised, light settings) on 4 vCPUs (Intel Xeon), summing to 12 min.", "r²SCAN+rVV10 single point, 7 runs (10 atoms, spin-polarised): from 27 s (128 k-points, light settings) to 2.3 min (288 k-points) on 16 vCPUs, summing to 9.7 min.", "r²SCAN+rVV10 relaxation, 7 runs (spin-polarised): from 2.1 min (5 atoms, 243 k-points, 21 steps) to 12 min (10 atoms, 288 k-points, 11 steps) on 16 vCPUs, summing to 47 min.", "r²SCAN+rVV10 relaxation (5 atoms, 50 k-points, spin-polarised, 8 steps): 3.3 min on 4 vCPUs (Intel Xeon).", "r²SCAN+rVV10 single point with band energies, 5 runs (10 atoms, 288 k-points, bands at 77 k-points, spin-polarised): 61 s to 4.2 min each on 16 vCPUs, summing to 12 min.", "Together these used 19 vCPU-hours."]}}